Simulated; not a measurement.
{"series": "A film of polar (Pca2₁) Hf₀.₅Zr₀.₅O₂ (001), 8 cation planes thick, at the polar bulk's lattice, between Ta-ended TaN(111) electrodes, polarised upwards, with one O vacancy", "what_changes": "the defect's depth, from the bottom", "about": "These values are gathered from the members' own records, and the series may have further members that aren't given here. A pair of members is compared in the methods that have both. The methods disagree on it if two put it in opposite orders, each by more than any stated margin, and it's otherwise too close to tell if one is within that margin. Signs are counted likewise. A percentage is null where the mean size is within the margin. Agreement between methods doesn't show that they're right.", "quantities": [{"quantity": "the energy to make the defect, in eV, against half of O₂", "methods_and_checks": ["Each is a shorted, periodic stack at 0 K, relaxed in r²SCAN+rVV10 in VASP from one domain, with interfaces that the learned potential PET-MAD proposed. The other methods are single points on that structure. The electrodes are strained onto the film, by amounts and in cells that can differ between members. An alloy is one ordered arrangement. A stack with an electrode of pure Fe, Co or Ni has collinear spin, and any other has no spin, even if it's magnetic. A defect can trade electrons with the electrodes, and a charged one is then a sheet of charge, which can cost more than a dilute one would. These energies have no measured values to be checked against. Faces of nearly the same energy can have very different barriers, and the search can miss a lower one. Between HfO₂, Hf₀.₅Zr₀.₅O₂ and ZrO₂ on one electrode, beyond the usual shift between those films, 30% of the barriers differed by over 0.25 eV (14% of their mean), and the worst by 2.5 eV, which can reverse the change on switching. So such a difference may come from the face that was found, and not from the film or electrode."], "members": [{"member": "in the outermost layer at the bottom face", "note": "There is one in 79 Å², and the emptied site is -1.5 Å above the bottom cation plane. It has doubts on a distorted electrode and a change in the film itself.", "r²SCAN+rVV10": 5.1, "PBEsol": 4.7, "LDA": 5.19, "RPBE": 4.15}, {"member": "in the outermost layer at the top face", "note": "There is one in 79 Å², and the emptied site is 18.5 Å above the bottom cation plane. It has doubts on a distorted electrode.", "r²SCAN+rVV10": 4.63, "PBEsol": 4.31, "LDA": 4.82, "RPBE": 3.77}], "agreement": {"margin": 0.05, "all methods": {"on_each_member's_sign": {"agree": 2, "disagree": 0}, "on_each_pair's_order": {"agree": 1, "disagree": 0}}, "PBEsol against r²SCAN+rVV10": {"on_each_member's_sign": {"agree": 2, "disagree": 0}, "on_each_pair's_order": {"agree": 1, "disagree": 0}, "mean_difference": -0.36, "mean_absolute_difference_as_percent_of_the_mean_size": 7.4, "mean_absolute_difference_in_changes_between_members_as_percent_of_their_mean_size": 17.0}, "LDA against r²SCAN+rVV10": {"on_each_member's_sign": {"agree": 2, "disagree": 0}, "on_each_pair's_order": {"agree": 1, "disagree": 0}, "mean_difference": 0.14, "mean_absolute_difference_as_percent_of_the_mean_size": 2.9, "mean_absolute_difference_in_changes_between_members_as_percent_of_their_mean_size": 21.3}, "RPBE against r²SCAN+rVV10": {"on_each_member's_sign": {"agree": 2, "disagree": 0}, "on_each_pair's_order": {"agree": 1, "disagree": 0}, "mean_difference": -0.905, "mean_absolute_difference_as_percent_of_the_mean_size": 18.6, "mean_absolute_difference_in_changes_between_members_as_percent_of_their_mean_size": 19.1}}}]}